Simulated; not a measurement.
{"series": "Wet etching by water, helped by ethylenediamine, with 3 further water molecules: Si(NH₂)₃ bound to SiH₃ through a bridge", "what_changes": "the bridge", "about": "These values are gathered from the members' own records, and the series may have further members that aren't given here. A pair of members is compared in the methods that have both. The methods disagree on it if two put it in opposite orders, each by more than any stated margin, and it's otherwise too close to tell if one is within that margin. Signs are counted likewise. A percentage is null where the mean size is within the margin. Agreement between methods doesn't show that they're right.", "quantities": [{"quantity": "the free-energy barrier at 25 °C, in kJ/mol, as the largest rise from the separate reactants, their complex or an intermediate", "methods_and_checks": ["Each cluster is a free molecule, whose name gives the bond that breaks after a dash, or as atoms 1 and 2 of its SMILES, and one step's rate isn't a film's etch rate. The functionals' values are def2-TZVPD single points by PySCF 2.15.1, in SMD water unless another continuum is named, on B3LYP-D4's structures, which a learned potential proposed, and with B3LYP-D4's vibrations. Any CCSD(T) is Psi4 1.11's DLPNO, with MP2's correction to the basis limit and ωB97M-V's solvation. The separate reactants are the cluster alone, and the etchant with its waters, each at 1 mol/L but for water, which is pure. Every method's barrier is along the path whose top is the lowest found by ωB97M-V, though it may start from a minimum beside that path, and every method's highest free energy is on that same path, which needn't be the lowest by the other methods. These calculations missed their check against measurements. ωB97M-V's barriers are 13 kJ/mol (17%) off on average for molecules in water, and order 49 of 53 clearly different pairs rightly, but its differences are about as far off as the measured ones are large. Against films' etch rates it's 27 kJ/mol (30%) off for Si, Ge and their compounds, and 44 (54%) too low for metals' oxides. It orders only 24 of 35 clear pairs of films rightly, and wrongly makes nitride faster than silica in dilute HF, and Ge slower than Si in H₂O₂.", "Water's own path also runs in such a bath, so a barrier above water's doesn't mean that this etchant slows the step."]}, {"quantity": "the path's highest free energy above the separate reactants at 25 °C, in kJ/mol", "methods_and_checks": ["Each cluster is a free molecule, whose name gives the bond that breaks after a dash, or as atoms 1 and 2 of its SMILES, and one step's rate isn't a film's etch rate. The functionals' values are def2-TZVPD single points by PySCF 2.15.1, in SMD water unless another continuum is named, on B3LYP-D4's structures, which a learned potential proposed, and with B3LYP-D4's vibrations. Any CCSD(T) is Psi4 1.11's DLPNO, with MP2's correction to the basis limit and ωB97M-V's solvation. The separate reactants are the cluster alone, and the etchant with its waters, each at 1 mol/L but for water, which is pure. Every method's barrier is along the path whose top is the lowest found by ωB97M-V, though it may start from a minimum beside that path, and every method's highest free energy is on that same path, which needn't be the lowest by the other methods. These calculations missed their check against measurements. ωB97M-V's barriers are 13 kJ/mol (17%) off on average for molecules in water, and order 49 of 53 clearly different pairs rightly, but its differences are about as far off as the measured ones are large. Against films' etch rates it's 27 kJ/mol (30%) off for Si, Ge and their compounds, and 44 (54%) too low for metals' oxides. It orders only 24 of 35 clear pairs of films rightly, and wrongly makes nitride faster than silica in dilute HF, and Ge slower than Si in H₂O₂.", "Water's own path also runs in such a bath, so a barrier above water's doesn't mean that this etchant slows the step."], "members": [{"member": "Si(NH₂)₃–NHSiH₃", "ωB97M-V": 65.8, "LC-ωPBE-D3(BJ)": 65.5, "ωB97M-V in C-PCM": 79.6}, {"member": "Si(NH₂)₃–N(SiH₃)₂", "ωB97M-V": 79.2, "PBE0-D3(BJ)": 69.4, "r²SCAN-D4": 59.3, "LC-ωPBE-D3(BJ)": 79.3, "ωB97M-V in C-PCM": 84.2}]}]}